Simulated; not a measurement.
{"material": "Fm-3m LaMg₃(110) on F-43m AlP(110)", "family": "metals on semiconductors and insulators", "design": {"substrate": "AlP", "film": "LaMg3", "fit": 1}, "method": "One abrupt interface between two stoichiometric slabs in vacuum, at 0 K, with the film strained to the substrate. Indices are on the axes of each space group's standard setting. Each crystal was relaxed beforehand in r²SCAN+rVV10 in VASP. The learned potential PET-MAD ranked its faces and endings, and with D3 chose the arrangement, and but for magnetic metals and some other magnets set the film's thinning and inner displacements and each slab's far face, which DFT holds as they are. r²SCAN+rVV10 in our DFT code (PAW, 480 eV, dipole correction) relaxed up to 6 Å on each side of the interface, and the same atoms of each slab alone, for up to three pairs of endings. The values are those of the pair with the highest work of separation less the cost of its two cuts, which is the potential's less what the bare slabs gain in DFT. Band edges are those of the unstrained bulk crystals in HSE06, plus any spin–orbit shift from r²SCAN in VASP, lined up by the atoms' potentials in each slab's middle, and followed to the interface along any field there.", "check_against_measurements": {"summary": "The barriers were compared with published measurements on 249 pairs, whatever face was measured and with a pair's two barriers related by its measured gap, and were 0.45 eV off for electrons and 0.53 for holes (root mean square), with the largest misses on wide gaps. Their differences between two substrates under one metal beat predicting none, though for electrons only narrowly without the gaps of over 5 eV, but those between two metals on one substrate didn't: they were 0.44 eV off against 0.38, though 70% of those measured at 0.2 eV or more had the right sign. The works were compared with those of 62 pairs, mostly from liquid drops on ceramics or glass and then raised by 28% (the median by which the solid metals' calculated surface energies exceed their liquids' measured surface tensions), and were 0.76 J/m² too high on average, most of all on nitrides, SiC and diamond, and their differences were worse than predicting none (1.04 against 0.54 J/m²). The dipole is unchecked. Where two metals' barriers were calculated to differ by 0.65 eV or more, the measured difference was typically a third of that, so a ranking of metals is the calculation's, and may not hold in real contacts. The 25 electron barriers that were calculated at 0.6 eV or less, with 1.5 eV or more for holes, were 0.5 eV too low on average. About a fifth of the library was added after this comparison: most of its magnets, ordered alloys and semimetals, every crystal of over 24 atoms, and those with Pr, Nd or a noble gas. Eleven electron barriers with those metals, seven of them Cr's, were then 0.77 eV off, or 0.43 without Cr on BN, which was 2.2 eV too low. Three more were stopped unfinished.", "properties": {"electron barrier": {"bar": "missed, with an error in a change of substrate of 0.63 eV, against a bar of 0.40 and 1.31 for predicting no change", "least_change_taken_as_resolved": "0.65 eV"}, "hole barrier": {"bar": "missed, with an error in a change of substrate of 0.80 eV, against a bar of 0.40 and 1.71 for predicting no change", "least_change_taken_as_resolved": "0.8 eV"}}, "failed": {"a barrier's change between two metals on one substrate": "an error of 0.44 eV, against a bar of 0.40 and 0.38 for predicting no change", "work of separation": "an error in a change of 1.04 J/m², against a bar of 0.45 and 0.54 for predicting no change"}}, "known_limit": "Against measurements of liquid metals on crystals with a gap, this method's works of separation did worse than predicting no change. They are those of ideal, clean faces, and can be many times the measured ones, above all on diamond, SiC and nitrides. Our DFT code often warns that a k-mesh, which is shifted off Γ, lacks the crystal's symmetry. For 107 bulk crystals with that warning, the HSE06 gaps were within 0.1 eV of VASP's. Its effect on the slabs is untested.", "warnings": ["Nothing tests how far the two crystals would react in time, or whether this interface could be grown. Other faces, endings or oxygen contents can give very different values."], "substrate": {"formula": "AlP", "space_group": "F-43m", "lattice_lengths_A": [5.464, 5.464, 5.464], "face": "(110)", "cells_in_the_ending": 1, "outer_planes_before_relaxing": "AlP, AlP at 1.9 Å", "on_the_relaxed_bare_face": "each element's outermost atom lies at a depth of 0.0 Å for P and 0.6 Å for Al", "hse06_gap_eV": 2.27, "r2scan_rvv10_gap_without_spin_orbit_coupling_eV": 1.86, "spin_orbit_coupling_included": false, "bare_ionisation_energy_eV": 6.29, "bare_electron_affinity_eV": 4.02}, "film": {"formula": "LaMg3", "space_group": "Fm-3m", "lattice_lengths_A": [7.47, 7.47, 7.47], "face": "(110)", "cells_in_the_ending": 1, "outer_planes_before_relaxing": "LaMg₃, LaMg₃ at 2.6 Å", "on_the_relaxed_bare_face": "each element's outermost atom lies at a depth of 0.0 Å for Mg and 0.2 Å for La", "note": "The lattice lengths are the unstrained crystal's, and the bare levels the strained film's.", "bare_work_function_eV": 3.54}, "fit": "1 cell of LaMg₃(110) on 2 of AlP(110), with [1-10] along [001], in 42.2 Å² and 60 atoms; the film is strained by +3.4% and +3.4% in the plane and −2.1% along its normal", "values": {"electron_barrier_eV": 0.48, "hole_barrier_eV": 1.78, "work_of_separation_J_per_m2": 1.73, "shortest_distance_across_A": 2.68, "interface_dipole_eV": -0.97}, "standard_errors": {}, "definitions": {"electron_barrier_eV": "The substrate's conduction edge less the Fermi level.", "hole_barrier_eV": "The Fermi level less the substrate's valence edge.", "work_of_separation_J_per_m2": "The energy to part the interface into two relaxed slabs, with the film still strained.", "shortest_distance_across_A": "The shortest distance between an atom of the substrate and one of the film.", "interface_dipole_eV": "How far joining raises the film's levels against the substrate's, from where a common vacuum level puts them."}, "search": ["the learned potential PET-MAD, with D3's dispersion, relaxed 32 placings, and has a work of separation of 1.68 J/m² for this one", "AlP ends, before relaxing and in one cell of its face, in AlP, AlP at 1.9 Å", "LaMg₃ ends, before relaxing and in one cell of its face, in LaMg₃, LaMg₃ at 2.6 Å"], "other_endings": [], "bonding": "shortest distance across 2.68 Å (Mg–P, the film's atom first); contacts within 1.17 times their covalent radii and 0.7 Å of both atoms' shortest: Mg–P 4.7 per nm² at 2.68 Å, Mg–Al 9.5 per nm² at 2.89–2.93 Å, La–P 4.7 per nm² at 3.00 Å, La–Al 4.7 per nm² at 3.36–3.37 Å", "structure": {"cell_A": [[0.0, 5.464, 0.0], [-7.727, 0.0, 0.0], [0.0, 0.0, 43.2]], "symbols": "Al P Al P Al P Al P Al P Al P Al P Al P Al P Al P Al P Al P Al P Al P Al P Al P Al P Al P Al P Al P La Mg Mg Mg La Mg Mg Mg La Mg Mg Mg La Mg Mg Mg La Mg Mg Mg", "substrate_atoms": 40, "positions_from_the_learned_potential_A": [[-1.94, 2.33, 7.21], [-3.87, 1.22, 6.6], [-3.86, 0.0, 8.63], [-1.93, 4.1, 8.72], [-1.93, 2.72, 10.66], [-3.86, 1.34, 10.62], [-3.86, 0.0, 12.57], [-1.93, 4.1, 12.57], [-1.93, 2.73, 14.5], [-3.86, 1.37, 14.5], [-3.86, 0.0, 16.43], [-1.93, 4.1, 16.43], [-1.93, 2.73, 18.36], [-3.86, 1.37, 18.36], [-3.86, 5.45, 20.26], [-1.93, 4.1, 20.29], [-1.94, 2.73, 22.21], [-3.87, 1.36, 22.18], [-3.87, 0.08, 24.14], [-2.0, 3.99, 24.2], [-5.8, 2.33, 7.21], [-0.0, 1.22, 6.6], [-0.0, 0.0, 8.63], [-5.8, 4.1, 8.72], [-5.79, 2.72, 10.66], [-7.73, 1.34, 10.62], [0.0, 0.0, 12.57], [-5.8, 4.1, 12.57], [-5.8, 2.73, 14.5], [0.0, 1.37, 14.5], [0.0, 0.0, 16.43], [-5.8, 4.1, 16.43], [-5.8, 2.73, 18.36], [0.0, 1.37, 18.36], [-0.0, 0.0, 20.28], [-5.8, 4.1, 20.29], [-5.79, 2.73, 22.2], [-0.0, 1.37, 22.25], [-0.01, 0.01, 24.19], [-5.74, 3.99, 24.2], [-0.01, 2.95, 36.39], [-3.87, 2.95, 36.3], [-5.79, 0.21, 36.59], [-1.95, 0.22, 36.6], [-3.87, 0.22, 33.98], [-0.0, 0.21, 33.95], [-1.99, 2.95, 33.87], [-5.74, 2.95, 33.88], [-0.0, 2.95, 31.37], [-3.87, 2.95, 31.37], [-5.86, 0.22, 31.37], [-1.87, 0.22, 31.37], [-3.87, 0.3, 28.93], [-0.0, 0.22, 28.82], [-2.01, 3.03, 28.72], [-5.72, 3.03, 28.72], [-0.0, 2.8, 26.09], [-3.86, 2.74, 26.09], [-5.76, 0.1, 26.37], [-1.97, 0.1, 26.37]], "relaxed_positions_A": [[-1.94, 2.33, 7.21], [-3.87, 1.22, 6.6], [-3.86, 0.0, 8.63], [-1.93, 4.1, 8.72], [-1.93, 2.72, 10.66], [-3.86, 1.34, 10.62], [-3.86, 0.0, 12.57], [-1.93, 4.1, 12.57], [-1.93, 2.73, 14.5], [-3.86, 1.37, 14.5], [-3.86, 0.0, 16.43], [-1.93, 4.1, 16.43], [-1.93, 2.73, 18.36], [-3.86, 1.37, 18.36], [-3.86, 5.46, 20.29], [-1.93, 4.1, 20.3], [-1.94, 2.74, 22.24], [-3.86, 1.37, 22.22], [-3.86, 0.08, 24.19], [-1.97, 4.02, 24.23], [-5.8, 2.33, 7.21], [-0.0, 1.22, 6.6], [-0.0, 0.0, 8.63], [-5.8, 4.1, 8.72], [-5.79, 2.72, 10.66], [-7.73, 1.34, 10.62], [0.0, 0.0, 12.57], [-5.8, 4.1, 12.57], [-5.8, 2.73, 14.5], [0.0, 1.37, 14.5], [0.0, 0.0, 16.43], [-5.8, 4.1, 16.43], [-5.8, 2.73, 18.36], [0.0, 1.37, 18.36], [-0.0, -0.01, 20.28], [-5.79, 4.1, 20.3], [-5.79, 2.74, 22.24], [-0.0, 1.37, 22.21], [-0.0, 0.11, 24.2], [-5.76, 4.02, 24.23], [-0.01, 2.9, 36.48], [-3.87, 2.9, 36.39], [-5.79, 0.17, 36.68], [-1.95, 0.17, 36.68], [-3.87, 0.17, 34.07], [-0.0, 0.16, 34.04], [-1.99, 2.9, 33.96], [-5.74, 2.9, 33.96], [-0.0, 2.9, 31.45], [-3.86, 2.9, 31.45], [-5.86, 0.17, 31.45], [-1.87, 0.17, 31.45], [-3.87, 0.23, 28.89], [-0.0, 0.16, 28.9], [-1.97, 2.96, 28.82], [-5.76, 2.96, 28.82], [-0.0, 2.85, 26.16], [-3.87, 2.76, 26.13], [-5.82, 0.16, 26.37], [-1.91, 0.16, 26.37]], "largest_force_eV_per_A": 0.014}, "run_times": ["structure search with the learned potential PET-MAD and D3 (60 atoms): 83 s on 16 vCPUs (Intel Xeon).", "r²SCAN+rVV10 potentials and edges of a bulk crystal in our DFT code (2 atoms): 12 s on 16 vCPUs (AMD EPYC).", "HSE06 band edges of a bulk crystal in our DFT code (2 atoms): 4 s on 16 vCPUs (AMD EPYC).", "r²SCAN+rVV10 relaxation of a slab in our DFT code, 3 runs (20 to 60 atoms): 20 to 78 s each on 16 vCPUs (AMD EPYC, Intel Xeon).", "r²SCAN+rVV10 single point of a slab in our DFT code, 3 runs (20 to 60 atoms): 17 to 43 s each on 16 vCPUs (AMD EPYC)."]}